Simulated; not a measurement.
{"formula": "Cs3AgF7", "space_group": "P4/mbm", "property": "phonon spectrum", "method": {"name": "harmonic phonons by finite displacements in r²SCAN", "program": "Our DFT code for the forces and phonopy 4.13 for the interpolation, with our own scripts for the force constants and sums", "known_error": "In our tests of r²SCAN, 11 of 136 crystals with a measured structure had an imaginary mode, and in 7 crystals whose lowest mode was at 20i to 73i cm⁻¹, VASP's lay within 9 cm⁻¹ of it."}, "notes": ["The force constants are from frozen waves at 6 distinct wavevectors, on a superlattice that is at least 12 Å across.", "The electrons are smeared by 0.15 eV, which weakens any anomaly that comes from the Fermi surface.", "The zone's boundary is listed only where a wave doubles the cell.", "The k-points can move a metal's low modes far: in our tests a denser mesh raised one by half in one metal, and made a large imaginary one real in another.", "The spectrum is that of this magnetic state, and weak moments that the real metal lacks could hide an instability.", "The dispersion's lines are in the reciprocal axes of the conventional cell, and run from Γ up to the wave that doubles the primitive cell. A point with * is interpolated, which is least sure for the lowest branches, and can make a real mode imaginary.", "A negative frequency is an imaginary one.", "The remaining notes are on the crystal's structure and ground state.", "Without a U, r²SCAN can turn an insulating oxide or halide with moments into a metal.", "r²SCAN can give a metal moments that are too large, or that the real one lacks, and can choose the wrong order."], "caution": "Some of these results are doubtful; see the notes after them.", "values": {"has_imaginary_modes": true, "most_imaginary_frequency_cm-1": -117, "most_imaginary_at": "M", "highest_frequency_cm-1": 617, "optical_frequencies_at_gamma_cm-1": [-113, -113, 24, 25, 39, 39, 40, 51, 51, 58, 59, 59, 64, 64, 64, 66, 68, 68, 69, 69, 76, 76, 78, 80, 82, 86, 92, 92, 97, 97, 100, 120, 120, 149, 149, 165, 168, 178, 178, 182, 184, 185, 185, 199, 199, 206, 217, 223, 223, 257, 257, 262, 262, 375, 445, 483, 490, 492, 494, 494, 504, 613, 613], "frequencies_at_zone_boundary_cm-1": {"M": [-117, -117, -14, -14, 23, 23, 32, 32, 42, 42, 49, 49, 55, 55, 56, 56, 56, 56, 64, 64, 77, 77, 81, 81, 82, 82, 85, 85, 91, 91, 92, 92, 98, 98, 121, 121, 147, 147, 166, 166, 178, 178, 183, 183, 185, 185, 199, 199, 205, 205, 222, 222, 257, 257, 266, 266, 407, 407, 485, 485, 490, 490, 495, 495, 617, 617], "X": [-115, -115, 23, 23, 27, 27, 29, 29, 40, 40, 48, 48, 53, 53, 60, 60, 62, 62, 65, 65, 70, 70, 73, 73, 81, 81, 82, 82, 93, 93, 93, 93, 99, 99, 131, 131, 134, 134, 166, 166, 177, 177, 183, 183, 186, 186, 199, 199, 208, 208, 222, 222, 257, 257, 264, 264, 408, 408, 480, 480, 490, 490, 504, 504, 616, 616], "Z": [-67, -67, 22, 33, 34, 34, 43, 46, 46, 47, 47, 47, 47, 53, 58, 58, 65, 66, 68, 71, 71, 71, 72, 76, 81, 81, 86, 92, 92, 101, 101, 102, 105, 106, 123, 123, 161, 161, 166, 166, 173, 176, 176, 176, 187, 189, 206, 217, 217, 217, 217, 221, 259, 262, 262, 264, 372, 416, 482, 487, 487, 492, 494, 509, 611, 611], "R": [-61, -61, 27, 27, 33, 33, 41, 41, 45, 45, 46, 46, 54, 54, 58, 58, 60, 60, 69, 69, 78, 78, 78, 78, 83, 83, 88, 88, 94, 94, 105, 105, 107, 107, 132, 132, 151, 151, 167, 167, 174, 174, 177, 177, 191, 191, 208, 208, 209, 209, 218, 218, 263, 263, 264, 264, 390, 390, 479, 479, 492, 492, 502, 502, 613, 613], "A": [-49, -49, 17, 17, 26, 26, 40, 40, 47, 47, 51, 51, 56, 56, 57, 57, 61, 61, 65, 65, 71, 71, 84, 84, 87, 87, 90, 90, 94, 94, 111, 111, 113, 113, 119, 119, 150, 150, 167, 167, 175, 175, 176, 176, 190, 190, 205, 205, 209, 209, 219, 219, 262, 262, 266, 266, 387, 387, 482, 482, 488, 488, 502, 502, 615, 615]}, "dispersion_cm-1": {"(ζ, 0, 0)": {"ζ = 0": [-113, -113, 0, 0, 0, 24, 25, 39, 39, 40, 51, 51, 58, 59, 59, 64, 65, 65, 66, 68, 68, 69, 69, 76, 76, 78, 80, 82, 86, 92, 92, 97, 97, 100, 120, 120, 149, 149, 165, 168, 178, 178, 182, 184, 185, 185, 199, 199, 206, 217, 223, 223, 257, 257, 262, 262, 375, 445, 483, 489, 492, 494, 494, 504, 613, 613], "ζ = 1/4*": [-114, -114, 16, 18, 22, 23, 27, 35, 37, 38, 49, 51, 53, 58, 59, 62, 63, 64, 65, 66, 68, 71, 73, 74, 78, 79, 81, 83, 86, 92, 93, 97, 97, 99, 122, 124, 143, 145, 165, 167, 177, 178, 182, 184, 184, 186, 199, 199, 206, 214, 222, 223, 257, 257, 263, 263, 384, 435, 481, 486, 490, 491, 498, 506, 614, 615], "ζ = 1/2": [-115, -115, 23, 23, 27, 27, 29, 29, 40, 40, 48, 48, 53, 53, 60, 60, 62, 62, 65, 65, 70, 70, 73, 73, 81, 81, 82, 82, 93, 93, 93, 93, 99, 99, 131, 131, 134, 134, 166, 166, 177, 177, 183, 183, 186, 186, 199, 199, 208, 208, 222, 222, 257, 257, 264, 264, 408, 408, 480, 480, 490, 490, 504, 504, 616, 616]}, "(ζ, ζ, 0)": {"ζ = 0": [-113, -113, 0, 0, 0, 24, 25, 39, 39, 40, 51, 51, 58, 59, 59, 64, 65, 65, 66, 68, 68, 69, 69, 76, 76, 78, 80, 82, 86, 92, 92, 97, 97, 100, 120, 120, 149, 149, 165, 168, 178, 178, 182, 184, 185, 185, 199, 199, 206, 217, 223, 223, 257, 257, 262, 262, 375, 445, 483, 489, 492, 494, 494, 504, 613, 613], "ζ = 1/4*": [-115, -115, 4, 21, 23, 27, 30, 32, 34, 41, 49, 50, 52, 56, 58, 59, 61, 63, 65, 65, 69, 75, 76, 77, 77, 82, 83, 83, 87, 92, 93, 97, 97, 99, 119, 133, 135, 147, 165, 167, 177, 178, 183, 184, 184, 186, 199, 199, 205, 211, 222, 223, 257, 257, 264, 264, 390, 427, 480, 487, 490, 491, 494, 505, 615, 616], "ζ = 1/2": [-117, -117, -14, -14, 23, 23, 32, 32, 42, 42, 49, 49, 55, 55, 56, 56, 56, 56, 64, 64, 77, 77, 81, 81, 82, 82, 85, 85, 91, 91, 92, 92, 98, 98, 121, 121, 147, 147, 166, 166, 178, 178, 183, 183, 185, 185, 199, 199, 205, 205, 222, 222, 257, 257, 266, 266, 407, 407, 485, 485, 490, 490, 495, 495, 617, 617]}, "(0, 0, ζ)": {"ζ = 0": [-113, -113, 0, 0, 0, 24, 25, 39, 39, 40, 51, 51, 58, 59, 59, 64, 65, 65, 66, 68, 68, 69, 69, 76, 76, 78, 80, 82, 86, 92, 92, 97, 97, 100, 120, 120, 149, 149, 165, 168, 178, 178, 182, 184, 185, 185, 199, 199, 206, 217, 223, 223, 257, 257, 262, 262, 375, 445, 483, 489, 492, 494, 494, 504, 613, 613], "ζ = 1/4*": [-90, -90, 24, 24, 25, 28, 40, 40, 41, 46, 48, 48, 55, 55, 57, 61, 61, 67, 67, 67, 68, 69, 72, 78, 82, 82, 85, 89, 91, 91, 97, 97, 99, 99, 121, 121, 155, 155, 165, 167, 177, 177, 179, 179, 186, 188, 205, 205, 206, 219, 222, 222, 258, 261, 262, 262, 373, 430, 482, 491, 491, 493, 495, 503, 612, 612], "ζ = 1/2": [-67, -67, 22, 33, 34, 34, 43, 46, 46, 47, 47, 47, 47, 53, 58, 58, 65, 66, 68, 71, 71, 71, 72, 76, 81, 81, 86, 92, 92, 101, 101, 102, 105, 106, 123, 123, 161, 161, 166, 166, 173, 176, 176, 176, 187, 189, 206, 217, 217, 217, 217, 221, 259, 262, 262, 264, 372, 416, 482, 487, 487, 492, 494, 509, 611, 611]}}, "density_of_states": {"bin_width_cm-1": 40, "percent_of_modes": [9, 24, 15, 6, 13, 8, 6, 0, 0, 2, 1, 1, 8, 0, 0, 3], "percent_imaginary": 3.1}, "mean_frequency_cm-1": null, "zero_point_energy_meV_per_atom": null, "vibrational_entropy_J_per_K_mol_atoms": null, "isochoric_heat_capacity_J_per_K_mol_atoms": null}, "structure": {"cell": {"a": 8.369, "c": 6.459}, "sites": [["Cs", "2a", 0, 0, 0], ["Cs", "4h", 0.1852, 0.6852, 0.5], ["Ag", "2d", 0, 0.5, 0], ["F", "2b", 0, 0, 0.5], ["F", "4g", 0.1607, 0.6607, 0], ["F", "8k", 0.3805, 0.8805, 0.2239]], "relaxed_in": "r²SCAN", "starting_structure": "a guess, made by putting other elements into another crystal's structure, and relaxing or resizing it with learned potentials"}, "ground_state": {"method": "r²SCAN", "program": "our DFT code", "energy_above_hull_meV_per_atom": 0, "magnetic_order": "ferromagnetic", "kind_of_order_is_decided_in_this_method": false}, "notes_on_the_results": {"notes": ["The imaginary modes weren't calculated again with more k-points, although too few can make one where the bands are steep.", "There are imaginary modes at 6 of the 6 wavevectors that were calculated. The lowest calculated mode is 117i cm⁻¹ at M. It has 98% of its kinetic energy on F, and moves the atoms mostly along c. F moves furthest. So in r²SCAN the crystal would distort at 0 K, but that functional can invent such a mode in a magnetic metal. In our test it gave a stable ferromagnet (hcp Co) a mode of about 250i cm⁻¹ in two codes, where PBEsol has a real one at 266 cm⁻¹.", "The sums over the modes don't count as values, since they need every mode to be real. With every imaginary mode, which is 3.1% of all, taken as a real one of the same size, the sums over the zone give a mean frequency of 174 cm⁻¹, a zero-point energy of 32.4 meV per atom, and at 298 K an entropy of 39.5 and a heat capacity of 22.8 J/(K·mol of atoms). The lowest gap in the spectrum runs from 192 to 199 cm⁻¹.", "It's calculated as a metal, without LO–TO splitting, so if the real crystal has a gap, the top of each band of modes may be too low.", "The forces are those of its calculated ferromagnetic order at 0 K.", "The remaining notes are on the crystal's structure and ground state.", "The magnetic order is undecided, since the lowest states are too close to rank with confidence."]}, "run_times": {"this_property": ["Our DFT code, r²SCAN single point, 53 runs (spin-polarised): from 40 s (22 atoms, 128 k-points) to 8.3 min (44 atoms, 4×4×4 k-mesh) on 16 vCPUs, summing to 3.4 h.", "phonopy, phonon spectrum and thermal properties from given force constants (22 atoms): 2 s on 4 vCPUs (AMD EPYC).", "phonopy, phonon density of states from given force constants (22 atoms): 2 s on 4 vCPUs (AMD EPYC).", "phonopy, phonon dispersion from given force constants (22 atoms): 2 s on 4 vCPUs (AMD EPYC).", "Together these used 55 vCPU-hours."]}}